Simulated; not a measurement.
{"material": "P6₃/mmc Co(10-10) on R-3m KYS₂(10-11)", "family": "metals on semiconductors and insulators", "design": {"substrate": "KYS2", "film": "Co", "fit": 1}, "method": "One abrupt interface between two stoichiometric slabs in vacuum, at 0 K, with the film strained to the substrate. Indices are on the axes of each space group's standard setting. Each crystal was relaxed beforehand in r²SCAN+rVV10 in VASP. The learned potential PET-MAD ranked its faces and endings, and with D3 chose the arrangement, and but for magnetic metals and some other magnets set the film's thinning and inner displacements and each slab's far face, which DFT holds as they are. r²SCAN+rVV10 in our DFT code (PAW, 480 eV, dipole correction) relaxed up to 6 Å on each side of the interface, and the same atoms of each slab alone, for up to three pairs of endings. The values are those of the pair with the highest work of separation less the cost of its two cuts, which is the potential's less what the bare slabs gain in DFT. Band edges are those of the unstrained bulk crystals in HSE06, plus any spin–orbit shift from r²SCAN in VASP, lined up by the atoms' potentials in each slab's middle, and followed to the interface along any field there.", "check_against_measurements": {"summary": "The barriers were compared with published measurements on 249 pairs, whatever face was measured and with a pair's two barriers related by its measured gap, and were 0.45 eV off for electrons and 0.53 for holes (root mean square), with the largest misses on wide gaps. Their differences between two substrates under one metal beat predicting none, though for electrons only narrowly without the gaps of over 5 eV, but those between two metals on one substrate didn't: they were 0.44 eV off against 0.38, though 70% of those measured at 0.2 eV or more had the right sign. The works were compared with those of 62 pairs, mostly from liquid drops on ceramics or glass and then raised by 28% (the median by which the solid metals' calculated surface energies exceed their liquids' measured surface tensions), and were 0.76 J/m² too high on average, most of all on nitrides, SiC and diamond, and their differences were worse than predicting none (1.04 against 0.54 J/m²). The dipole is unchecked. Where two metals' barriers were calculated to differ by 0.65 eV or more, the measured difference was typically a third of that, so a ranking of metals is the calculation's, and may not hold in real contacts. The 25 electron barriers that were calculated at 0.6 eV or less, with 1.5 eV or more for holes, were 0.5 eV too low on average. About a fifth of the library was added after this comparison: most of its magnets, ordered alloys and semimetals, every crystal of over 24 atoms, and those with Pr, Nd or a noble gas. Eleven electron barriers with those metals, seven of them Cr's, were then 0.77 eV off, or 0.43 without Cr on BN, which was 2.2 eV too low. Three more were stopped unfinished.", "properties": {"electron barrier": {"bar": "missed, with an error in a change of substrate of 0.63 eV, against a bar of 0.40 and 1.31 for predicting no change", "least_change_taken_as_resolved": "0.65 eV"}, "hole barrier": {"bar": "missed, with an error in a change of substrate of 0.80 eV, against a bar of 0.40 and 1.71 for predicting no change", "least_change_taken_as_resolved": "0.8 eV"}}, "failed": {"a barrier's change between two metals on one substrate": "an error of 0.44 eV, against a bar of 0.40 and 0.38 for predicting no change", "work of separation": "an error in a change of 1.04 J/m², against a bar of 0.45 and 0.54 for predicting no change"}}, "known_limit": "Against measurements of liquid metals on crystals with a gap, this method's works of separation did worse than predicting no change. They are those of ideal, clean faces, and can be many times the measured ones, above all on diamond, SiC and nitrides. Our DFT code often warns that a k-mesh, which is shifted off Γ, lacks the crystal's symmetry. For 107 bulk crystals with that warning, the HSE06 gaps were within 0.1 eV of VASP's. Its effect on the slabs is untested.", "warnings": ["Nothing tests how far the two crystals would react in time, or whether this interface could be grown. Other faces, endings or oxygen contents can give very different values."], "caution": "Some of these results are doubtful; see the notes after them.", "substrate": {"formula": "KYS2", "space_group": "R-3m", "lattice_lengths_A": [4.027, 4.027, 21.817], "face": "(10-11)", "cells_in_the_ending": 2, "outer_planes_before_relaxing": "K, S₂ at 0.8 Å, Y₂ at 1.7 Å, S₂ at 2.6 Å", "on_the_relaxed_bare_face": "each element's outermost atom lies at a depth of 0.0 Å for K, 0.9 Å for S and 1.9 Å for Y", "hse06_gap_eV": 3.25, "r2scan_rvv10_gap_without_spin_orbit_coupling_eV": 2.68, "spin_orbit_coupling_included": true, "bare_ionisation_energy_eV": 5.11, "bare_electron_affinity_eV": 1.85}, "film": {"formula": "Co", "space_group": "P6_3/mmc", "lattice_lengths_A": [2.466, 2.466, 4.003], "face": "(10-10)", "cells_in_the_ending": 1, "outer_planes_before_relaxing": "Co, Co at 0.7 Å, Co at 2.1 Å, Co at 2.8 Å", "note": "The lattice lengths are the unstrained crystal's, and the bare levels the strained film's.", "bare_work_function_eV": 4.85}, "fit": "6 cells of Co(10-10) on 2 of KYS₂(10-11), with [1-210] along [01-1-1], in 59.3 Å² and 120 atoms; the film is strained by +4.2% and −3.9% in the plane and −0.2% along its normal", "values": {"electron_barrier_eV": 0.95, "hole_barrier_eV": 2.3, "work_of_separation_J_per_m2": 1.1, "shortest_distance_across_A": 2.22, "interface_dipole_eV": 2.04}, "standard_errors": {}, "definitions": {"electron_barrier_eV": "The substrate's conduction edge less the Fermi level.", "hole_barrier_eV": "The Fermi level less the substrate's valence edge.", "work_of_separation_J_per_m2": "The energy to part the interface into two relaxed slabs, with the film still strained.", "shortest_distance_across_A": "The shortest distance between an atom of the substrate and one of the film.", "interface_dipole_eV": "How far joining raises the film's levels against the substrate's, from where a common vacuum level puts them."}, "search": ["the learned potential PET-MAD, with D3's dispersion, relaxed 32 placings, and has a work of separation of 1.56 J/m² for this one", "KYS₂(10-11) is made neutral by a partly filled outer plane, and ends, before relaxing and in 2 cells of its face, in K, S₂ at 0.8 Å, Y₂ at 1.7 Å, S₂ at 2.6 Å", "Co ends, before relaxing and in one cell of its face, in Co, Co at 0.7 Å, Co at 2.1 Å, Co at 2.8 Å", "the potential has no spin, and was given Ni in place of Co", "in the search, ferromagnetic Co kept its bulk's structure throughout"], "other_endings": [], "bonding": "shortest distance across 2.22 Å (Co–S, the film's atom first); contacts within 1.17 times their covalent radii and 0.7 Å of both atoms' shortest: Co–S 8.4 per nm² at 2.22–2.59 Å, Co–Y 10.1 per nm² at 3.00–3.64 Å, Co–K 3.4 per nm² at 3.06–3.40 Å", "structure": {"cell_A": [[-2.013, 7.365, 0.0], [-8.053, 0.0, 0.0], [0.0, 0.0, 46.08]], "symbols": "K S S Y Y S S K K S S Y Y S S K K S S Y Y S S K K S S Y Y S S K K S S Y Y S S K K S S Y Y S S K Co Co Co Co Co Co Co Co Co Co Co Co Co Co Co Co Co Co Co Co Co Co Co Co Co Co Co Co Co Co Co Co Co Co Co Co Co Co Co Co Co Co Co Co Co Co Co Co Co Co Co Co Co Co Co Co Co Co Co Co Co Co Co Co Co Co Co Co Co Co Co Co", "substrate_atoms": 48, "positions_from_the_learned_potential_A": [[-6.06, 4.32, 6.67], [-4.06, 6.44, 7.55], [-8.02, 6.51, 7.51], [-8.07, 0.42, 8.58], [-4.01, 0.49, 8.63], [-6.06, 2.28, 9.3], [-1.99, 2.22, 9.37], [-3.98, 4.54, 10.08], [-8.09, 4.56, 10.06], [-2.0, 6.87, 11.07], [-6.05, 6.87, 11.08], [-6.04, 1.23, 11.9], [-2.01, 1.22, 11.9], [-4.03, 2.86, 12.82], [-8.05, 2.86, 12.82], [-2.01, 5.16, 13.62], [-6.04, 5.16, 13.62], [-6.04, 0.11, 14.43], [-2.01, 0.11, 14.43], [-4.03, 1.76, 15.35], [-8.05, 1.76, 15.35], [-2.01, 3.41, 16.26], [-6.04, 3.41, 16.26], [-8.05, 5.71, 17.07], [-4.03, 5.71, 17.07], [-4.03, 0.66, 17.88], [-8.05, 0.66, 17.88], [-2.01, 2.31, 18.79], [-6.04, 2.31, 18.79], [-8.05, 3.96, 19.7], [-4.03, 3.96, 19.7], [-6.04, 6.26, 20.51], [-2.01, 6.26, 20.51], [-2.01, 1.21, 21.32], [-6.04, 1.21, 21.32], [-8.05, 2.87, 22.27], [-4.03, 2.86, 22.25], [-6.07, 4.44, 23.32], [-2.02, 4.41, 23.2], [-3.86, 6.75, 23.98], [-8.32, 6.78, 23.65], [-8.06, 1.69, 24.75], [-3.9, 1.59, 24.64], [-5.91, 2.8, 25.9], [-1.95, 3.21, 25.84], [-4.19, 4.77, 26.32], [-9.3, 5.8, 26.59], [-6.5, 6.41, 25.85], [-1.27, 1.71, 39.41], [-4.8, 7.24, 38.7], [-1.61, 2.94, 37.27], [-3.12, 1.1, 36.56], [-1.27, 1.71, 35.14], [-4.8, 7.24, 34.43], [-1.61, 2.94, 33.01], [-3.12, 1.1, 32.3], [-1.27, 1.71, 30.88], [-4.8, 7.24, 30.17], [-1.61, 2.94, 28.74], [-3.12, 1.1, 28.03], [-5.63, 2.94, 39.41], [-7.14, 1.1, 38.7], [-5.97, 4.17, 37.27], [-7.48, 2.33, 36.56], [-5.63, 2.94, 35.14], [-7.14, 1.1, 34.43], [-5.97, 4.17, 33.01], [-7.48, 2.33, 32.3], [-5.63, 2.94, 30.88], [-7.14, 1.1, 30.17], [-5.97, 4.17, 28.74], [-7.48, 2.33, 28.03], [-1.94, 4.17, 39.41], [-3.45, 2.33, 38.7], [-2.28, 5.4, 37.27], [-3.79, 3.56, 36.56], [-1.94, 4.17, 35.14], [-3.45, 2.33, 34.43], [-2.28, 5.4, 33.01], [-3.79, 3.56, 32.3], [-1.94, 4.17, 30.88], [-3.45, 2.33, 30.17], [-2.28, 5.4, 28.74], [-3.79, 3.56, 28.03], [-6.3, 5.4, 39.41], [-7.81, 3.56, 38.7], [-6.64, 6.62, 37.27], [-8.15, 4.78, 36.56], [-6.3, 5.4, 35.14], [-7.81, 3.56, 34.43], [-6.64, 6.62, 33.01], [-8.15, 4.78, 32.3], [-6.3, 5.4, 30.88], [-7.81, 3.56, 30.17], [-6.64, 6.62, 28.74], [-8.15, 4.78, 28.03], [-2.61, 6.62, 39.41], [-4.12, 4.78, 38.7], [-0.94, 0.49, 37.27], [-4.46, 6.01, 36.56], [-2.61, 6.62, 35.14], [-4.12, 4.78, 34.43], [-0.94, 0.49, 33.01], [-4.46, 6.01, 32.3], [-2.61, 6.62, 30.88], [-4.12, 4.78, 30.17], [-0.94, 0.49, 28.74], [-4.46, 6.01, 28.03], [-4.96, 0.49, 39.41], [-8.49, 6.01, 38.7], [-5.3, 1.71, 37.27], [-8.82, 7.24, 36.56], [-4.96, 0.49, 35.14], [-8.49, 6.01, 34.43], [-5.3, 1.71, 33.01], [-8.82, 7.24, 32.3], [-4.96, 0.49, 30.88], [-8.49, 6.01, 30.17], [-5.3, 1.71, 28.74], [-8.82, 7.24, 28.03]], "relaxed_positions_A": [[-6.06, 4.32, 6.67], [-4.06, 6.44, 7.55], [-8.02, 6.51, 7.51], [-8.07, 0.42, 8.58], [-4.01, 0.49, 8.63], [-6.06, 2.28, 9.3], [-1.99, 2.22, 9.37], [-3.98, 4.54, 10.08], [-8.09, 4.56, 10.06], [-2.0, 6.87, 11.07], [-6.05, 6.87, 11.08], [-6.04, 1.23, 11.9], [-2.01, 1.22, 11.9], [-4.03, 2.86, 12.82], [-8.05, 2.86, 12.82], [-2.01, 5.16, 13.62], [-6.04, 5.16, 13.62], [-6.04, 0.11, 14.43], [-2.01, 0.11, 14.43], [-4.03, 1.76, 15.35], [-8.05, 1.76, 15.35], [-2.01, 3.41, 16.26], [-6.04, 3.41, 16.26], [-8.05, 5.71, 17.07], [-4.03, 5.71, 17.07], [-4.03, 0.66, 17.88], [-8.05, 0.66, 17.88], [-2.01, 2.31, 18.79], [-6.04, 2.31, 18.79], [-8.05, 3.96, 19.7], [-4.03, 3.96, 19.7], [-6.04, 6.26, 20.51], [-2.01, 6.26, 20.51], [-2.01, 1.21, 21.32], [-6.04, 1.21, 21.32], [-8.05, 2.86, 22.24], [-4.03, 2.86, 22.21], [-6.06, 4.44, 23.3], [-2.03, 4.43, 23.13], [-3.82, 6.74, 23.99], [-8.3, 6.78, 23.63], [-8.07, 1.71, 24.69], [-3.89, 1.61, 24.59], [-5.91, 2.84, 25.74], [-1.94, 3.29, 25.73], [-4.18, 4.75, 26.34], [-9.2, 5.81, 26.45], [-6.44, 6.44, 25.82], [-1.27, 1.71, 39.43], [-4.8, 7.23, 38.72], [-1.61, 2.94, 37.3], [-3.12, 1.1, 36.59], [-1.27, 1.71, 35.17], [-4.8, 7.23, 34.46], [-1.61, 2.93, 33.03], [-3.11, 1.1, 32.36], [-1.26, 1.71, 30.89], [-4.78, 7.23, 30.25], [-1.66, 2.93, 28.77], [-3.14, 1.12, 28.21], [-5.63, 2.94, 39.43], [-7.14, 1.1, 38.72], [-5.97, 4.17, 37.3], [-7.48, 2.32, 36.59], [-5.63, 2.94, 35.17], [-7.14, 1.1, 34.46], [-5.97, 4.17, 33.03], [-7.48, 2.33, 32.35], [-5.64, 2.94, 30.9], [-7.14, 1.07, 30.25], [-6.03, 4.17, 28.8], [-7.53, 2.32, 28.21], [-1.94, 4.17, 39.43], [-3.45, 2.32, 38.72], [-2.28, 5.39, 37.3], [-3.79, 3.55, 36.59], [-1.94, 4.17, 35.17], [-3.45, 2.32, 34.46], [-2.28, 5.39, 33.03], [-3.8, 3.56, 32.35], [-1.96, 4.16, 30.89], [-3.47, 2.33, 30.26], [-2.25, 5.39, 28.75], [-3.83, 3.51, 28.16], [-6.31, 5.39, 39.43], [-7.82, 3.55, 38.72], [-6.64, 6.62, 37.3], [-8.15, 4.78, 36.59], [-6.31, 5.39, 35.17], [-7.82, 3.55, 34.46], [-6.64, 6.62, 33.03], [-8.16, 4.78, 32.34], [-6.3, 5.39, 30.92], [-7.83, 3.58, 30.24], [-6.64, 6.65, 28.86], [-8.13, 4.7, 28.05], [-2.61, 6.62, 39.43], [-4.12, 4.78, 38.72], [-0.94, 0.48, 37.3], [-4.46, 6.01, 36.59], [-2.61, 6.62, 35.17], [-4.12, 4.78, 34.46], [-0.93, 0.48, 33.02], [-4.45, 6.01, 32.35], [-2.6, 6.61, 30.88], [-4.11, 4.79, 30.2], [-0.95, 0.48, 28.78], [-4.47, 6.02, 28.16], [-4.96, 0.48, 39.43], [-8.49, 6.01, 38.72], [-5.3, 1.71, 37.3], [-8.82, 7.23, 36.59], [-4.96, 0.48, 35.17], [-8.49, 6.01, 34.46], [-5.3, 1.71, 33.03], [-8.82, 7.22, 32.34], [-4.96, 0.49, 30.91], [-8.48, 5.99, 30.17], [-5.34, 1.71, 28.74], [-8.82, 7.28, 28.09]], "largest_force_eV_per_A": 0.048}, "notes_on_the_results": {"warnings": ["KYS₂'s bare levels, and so the dipole, are those of its partly filled plane, and may be far from a real surface's. So may the line-up, where the crystals hardly bond.", "The joined cell has rearranged, moving an atom of K in KYS₂ by 1.9 Å, and another search could end elsewhere."]}, "run_times": ["structure search with the learned potential PET-MAD and D3 (120 atoms): 195 s on 16 vCPUs (AMD EPYC).", "r²SCAN+rVV10 potentials and edges of a bulk crystal in our DFT code (4 atoms): 8 s on 16 vCPUs (Intel Xeon).", "HSE06 band edges of a bulk crystal in our DFT code (4 atoms): 9 s on 16 vCPUs (AMD EPYC).", "r²SCAN+rVV10 relaxation of a slab in our DFT code, 3 runs (48 to 120 atoms): 55 to 1,379 s each on 16 vCPUs (Intel Xeon).", "r²SCAN+rVV10 single point of a slab in our DFT code (120 atoms): 449 s on 60 vCPUs (AMD EPYC).", "r²SCAN+rVV10 single point of a slab in our DFT code, 2 runs (48 to 72 atoms): 65 to 166 s each on 16 vCPUs (Intel Xeon)."]}